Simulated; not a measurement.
{"formula": "GaZrF5", "space_group": "P2_1/c", "property": "orbital make-up of the electronic states", "method": {"name": "r²SCAN, with Löwdin's projections of the states", "program": "our DFT code", "known_error": "In our tests on 61 crystals, our DFT code and VASP agreed within 0.05 eV on a centre and 1 point on a share nine times in ten, but another choice of orbitals often changes a share by 10 to 60% of itself, and typically moves a centre by 0.1 eV, or by 0.3 for an early metal's d and 0.7 for a metal's p."}, "notes": ["Our DFT code projects the states on free atoms' orbitals, made orthogonal by Löwdin's method, and our own script averages over energy, so counts and shares are approximate.", "A shell's centre is the mean energy of the middle 80% of its filled states, over all its element's atoms, and its marks are the means around their 10% and 90% points. Its count includes its share of the bonds, so a formally empty shell has one too.", "What a shell has below the lowest energy that is counted, as in the 2s bands of N, O and F, is left out, so its count can be short.", "Energies are from the valence-band top, and states are counted down to −12 eV, or −17 for Ga 4s. A shell may have gaps between its marks, so its centre is a mean and needn't be a level. Weight in a distant band can pull a mark far out, and the centre too.", "The shares of the highest filled and the lowest empty state are means over any states that are degenerate with them. Those within 0.3 eV can differ, since a flatter band nearby can outweigh that state.", "The rest of the states lies in shells that aren't named, such as most elements' outer s, or in no orbital, as between the atoms. Most metals' empty p shells aren't projected on, so their neighbours' counts and shares take in part of that weight.", "The remaining notes are on the crystal's structure and ground state.", "The gap of a halide in r²SCAN is typically 25 to 35% too narrow, by our tests."], "caution": "The crystal's structure or ground state is in some doubt; see the notes after the results.", "structure": {"cell": {"a": 6.698, "b": 8.001, "c": 7.87, "beta": 108.39}, "sites": [["Ga", "4e", 0.0295, 0.0984, 0.3353], ["Zr", "4e", 0.4911, 0.6607, 0.6622], ["F", "4e", 0.1843, 0.7084, 0.6405], ["F", "4e", 0.2017, 0.2236, 0.715], ["F", "4e", 0.3118, -0.002, 0.9516], ["F", "4e", 0.4816, 0.5632, 0.2054], ["F", "4e", 0.4983, 0.213, 0.5628]], "relaxed_in": "r²SCAN", "starting_structure": "a guess, made by putting other elements into another crystal's structure, and relaxing or resizing it with learned potentials"}, "values": {"filled_shells": {"Ga 4s": {"electrons_per_atom": 1.8, "centre_eV": -1.8, "lower_mark_eV": -6.4, "upper_mark_eV": 0.0}, "Ga 4p": {"electrons_per_atom": 0.5, "centre_eV": -3.78, "lower_mark_eV": -6.1, "upper_mark_eV": -0.7}, "Zr 4d": {"electrons_per_atom": 1.4, "centre_eV": -5.89, "lower_mark_eV": -6.8, "upper_mark_eV": -4.2}, "F 2p": {"electrons_per_atom": 5.5, "centre_eV": -4.59, "lower_mark_eV": -6.3, "upper_mark_eV": -3.3}}, "shares_within_0.3_eV_of_the_valence_band_top_percent": {"Ga 4s": 73, "F 2p": 18, "Ga 4p": 5, "Zr 4d": 2, "the rest": 2}, "shares_within_0.3_eV_of_the_conduction_band_bottom_percent": {"Zr 4d": 83, "F 2p": 10, "Ga 4p": 6, "the rest": 2}, "shares_of_the_highest_filled_state_percent": {"Ga 4s": 73, "F 2p": 20, "Ga 4p": 4, "Zr 4d": 1, "the rest": 1}, "shares_of_the_lowest_empty_state_percent": {"Zr 4d": 88, "F 2p": 9, "Ga 4p": 1, "the rest": 1}}, "ground_state": {"method": "r²SCAN", "program": "our DFT code", "energy_above_hull_meV_per_atom": 90, "magnetic_order": "none"}, "notes_on_the_results": {"notes": ["The remaining notes are on the crystal's structure and ground state.", "The crystal's relaxation moved far from the starting structure."]}, "run_times": {"this_property": ["Our DFT code, r²SCAN single point with density of states (28 atoms, 48 k-points, 504-point k-mesh for the density of states): 72 s on 16 vCPUs (AMD EPYC)."]}}